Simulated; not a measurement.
{"material": "P6₃/mmc C(0001) on F-43m SiGe(110)", "family": "metals on semiconductors and insulators", "design": {"substrate": "SiGe", "film": "C P6_3/mmc", "fit": 1}, "method": "One abrupt interface between two stoichiometric slabs in vacuum, at 0 K, with the film strained to the substrate. Indices are on the axes of each space group's standard setting. Each crystal was relaxed beforehand in r²SCAN+rVV10 in VASP. The learned potential PET-MAD ranked its faces and endings, and with D3 chose the arrangement, and but for magnetic metals and some other magnets set the film's thinning and inner displacements and each slab's far face, which DFT holds as they are. r²SCAN+rVV10 in our DFT code (PAW, 480 eV, dipole correction) relaxed up to 6 Å on each side of the interface, and the same atoms of each slab alone, for up to three pairs of endings. The values are those of the pair with the highest work of separation less the cost of its two cuts, which is the potential's less what the bare slabs gain in DFT. Band edges are those of the unstrained bulk crystals in HSE06, plus any spin–orbit shift from r²SCAN in VASP, lined up by the atoms' potentials in each slab's middle, and followed to the interface along any field there.", "check_against_measurements": {"summary": "The barriers were compared with published measurements on 249 pairs, whatever face was measured and with a pair's two barriers related by its measured gap, and were 0.45 eV off for electrons and 0.53 for holes (root mean square), with the largest misses on wide gaps. Their differences between two substrates under one metal beat predicting none, though for electrons only narrowly without the gaps of over 5 eV, but those between two metals on one substrate didn't: they were 0.44 eV off against 0.38, though 70% of those measured at 0.2 eV or more had the right sign. The works were compared with those of 62 pairs, mostly from liquid drops on ceramics or glass and then raised by 28% (the median by which the solid metals' calculated surface energies exceed their liquids' measured surface tensions), and were 0.76 J/m² too high on average, most of all on nitrides, SiC and diamond, and their differences were worse than predicting none (1.04 against 0.54 J/m²). The dipole is unchecked. Where two metals' barriers were calculated to differ by 0.65 eV or more, the measured difference was typically a third of that, so a ranking of metals is the calculation's, and may not hold in real contacts. The 25 electron barriers that were calculated at 0.6 eV or less, with 1.5 eV or more for holes, were 0.5 eV too low on average. About a fifth of the library was added after this comparison: most of its magnets, ordered alloys and semimetals, every crystal of over 24 atoms, and those with Pr, Nd or a noble gas. Eleven electron barriers with those metals, seven of them Cr's, were then 0.77 eV off, or 0.43 without Cr on BN, which was 2.2 eV too low. Three more were stopped unfinished.", "properties": {"electron barrier": {"bar": "missed, with an error in a change of substrate of 0.63 eV, against a bar of 0.40 and 1.31 for predicting no change", "least_change_taken_as_resolved": "0.65 eV"}, "hole barrier": {"bar": "missed, with an error in a change of substrate of 0.80 eV, against a bar of 0.40 and 1.71 for predicting no change", "least_change_taken_as_resolved": "0.8 eV"}}, "failed": {"a barrier's change between two metals on one substrate": "an error of 0.44 eV, against a bar of 0.40 and 0.38 for predicting no change", "work of separation": "an error in a change of 1.04 J/m², against a bar of 0.45 and 0.54 for predicting no change"}}, "known_limit": "Against measurements of liquid metals on crystals with a gap, this method's works of separation did worse than predicting no change. They are those of ideal, clean faces, and can be many times the measured ones, above all on diamond, SiC and nitrides. Our DFT code often warns that a k-mesh, which is shifted off Γ, lacks the crystal's symmetry. For 107 bulk crystals with that warning, the HSE06 gaps were within 0.1 eV of VASP's. Its effect on the slabs is untested.", "warnings": ["Nothing tests how far the two crystals would react in time, or whether this interface could be grown. Other faces, endings or oxygen contents can give very different values."], "caution": "Some of these results are doubtful; see the notes after them.", "substrate": {"formula": "SiGe", "space_group": "F-43m", "lattice_lengths_A": [5.53, 5.53, 5.53], "face": "(110)", "cells_in_the_ending": 1, "outer_planes_before_relaxing": "SiGe, SiGe at 2.0 Å", "on_the_relaxed_bare_face": "each element's outermost atom lies at a depth of 0.0 Å for Ge and 0.8 Å for Si", "hse06_gap_eV": 1.01, "r2scan_rvv10_gap_without_spin_orbit_coupling_eV": 0.72, "spin_orbit_coupling_included": true, "bare_ionisation_energy_eV": 5.18, "bare_electron_affinity_eV": 4.17}, "film": {"formula": "C", "space_group": "P6_3/mmc", "lattice_lengths_A": [2.456, 2.456, 6.64], "face": "(0001)", "cells_in_the_ending": 1, "outer_planes_before_relaxing": "C₂, C₂ at 3.3 Å", "note": "The lattice lengths are the unstrained crystal's, and the bare levels the strained film's.", "bare_work_function_eV": 4.4}, "fit": "16 cells of C(0001) on 4 of SiGe(110), with [14-50] along [1-1-2], in 86.5 Å² and 232 atoms; the film is strained by +4.5% and −1.0% in the plane and +0.4% along its normal", "values": {"electron_barrier_eV": 0.96, "hole_barrier_eV": 0.05, "work_of_separation_J_per_m2": 0.25, "shortest_distance_across_A": 3.43, "interface_dipole_eV": -0.73}, "standard_errors": {"electron_barrier_eV": 0.2, "hole_barrier_eV": 0.2, "interface_dipole_eV": 0.2}, "definitions": {"electron_barrier_eV": "The substrate's conduction edge less the Fermi level.", "hole_barrier_eV": "The Fermi level less the substrate's valence edge.", "work_of_separation_J_per_m2": "The energy to part the interface into two relaxed slabs, with the film still strained.", "shortest_distance_across_A": "The shortest distance between an atom of the substrate and one of the film.", "interface_dipole_eV": "How far joining raises the film's levels against the substrate's, from where a common vacuum level puts them.", "standard_errors": "Rough allowances for tied endings, a field in a slab, charge in r²SCAN's bands or a semimetal's gap on the k-mesh. They aren't statistical, and leave out the method's own error."}, "search": ["the learned potential PET-MAD, with D3's dispersion, relaxed 32 placings, and has a work of separation of 0.15 J/m² for this one", "SiGe ends, before relaxing and in one cell of its face, in SiGe, SiGe at 2.0 Å", "C ends, before relaxing and in one cell of its face, in C₂, C₂ at 3.3 Å", "the far face of SiGe, away from the interface, is capped with hydrogen, which the count of atoms includes"], "other_endings": [], "bonding": "shortest distance across 3.43 Å (C–Ge, the film's atom first); contacts within 1.17 times their covalent radii and 0.7 Å of both atoms' shortest: none", "structure": {"cell_A": [[3.911, 5.53, 0.0], [-11.732, 5.53, 0.0], [0.0, 0.0, 50.4]], "symbols": "Ge Si Ge Si Ge Si Ge Si Ge Si Ge Si Ge Si Ge Si Ge Si Ge Si Ge Si Ge Si H H Ge Si Ge Si Ge Si Ge Si Ge Si Ge Si Ge Si Ge Si Ge Si Ge Si Ge Si Ge Si H H Ge Si Ge Si Ge Si Ge Si Ge Si Ge Si Ge Si Ge Si Ge Si Ge Si Ge Si Ge Si H H Ge Si Ge Si Ge Si Ge Si Ge Si Ge Si Ge Si Ge Si Ge Si Ge Si Ge Si Ge Si H H C C C C C C C C C C C C C C C C C C C C C C C C C C C C C C C C C C C C C C C C C C C C C C C C C C C C C C C C C C C C C C C C C C C C C C C C C C C C C C C C C C C C C C C C C C C C C C C C C C C C C C C C C C C C C C C C C C C C C C C C C C C C C C C C", "substrate_atoms": 104, "positions_from_the_learned_potential_A": [[-5.86, 8.28, 8.0], [-3.9, 6.93, 7.99], [-7.81, 5.53, 9.92], [-5.86, 9.68, 9.92], [-5.86, 8.3, 11.88], [-7.82, 6.91, 11.88], [-7.82, 5.53, 13.83], [-5.87, 9.68, 13.83], [-5.87, 8.3, 15.79], [-7.82, 6.91, 15.79], [3.91, 5.53, 17.74], [-5.87, 9.68, 17.74], [-5.87, 8.3, 19.7], [-7.82, 6.91, 19.7], [-7.82, 5.53, 21.65], [-5.87, 9.68, 21.65], [-5.87, 8.3, 23.61], [-7.82, 6.91, 23.61], [-7.83, 5.54, 25.58], [-5.87, 9.68, 25.57], [-5.88, 8.26, 27.51], [-7.84, 6.85, 27.62], [-7.84, 5.69, 29.77], [-5.89, 10.09, 29.02], [-5.86, 9.17, 6.75], [-3.9, 6.05, 6.78], [-1.95, 8.28, 8.0], [0.01, 6.93, 7.99], [-3.9, 5.53, 9.92], [-5.86, 4.15, 9.92], [-5.86, 2.77, 11.88], [-3.91, 6.91, 11.88], [-3.91, 5.53, 13.83], [-5.87, 4.15, 13.83], [-5.87, 2.77, 15.79], [-3.91, 6.91, 15.79], [-7.82, 5.53, 17.74], [-5.87, 4.15, 17.74], [-5.87, 2.77, 19.7], [-3.91, 6.91, 19.7], [-3.91, 5.53, 21.65], [-5.87, 4.15, 21.65], [-5.87, 2.77, 23.61], [-3.91, 6.91, 23.61], [-3.91, 5.54, 25.58], [-5.87, 4.15, 25.57], [-1.96, 8.25, 27.51], [-3.92, 6.84, 27.62], [-3.93, 5.68, 29.77], [-5.88, 4.56, 29.02], [-5.86, 3.64, 6.75], [0.01, 6.05, 6.78], [-9.77, 8.28, 8.0], [-7.81, 6.93, 7.99], [-11.72, 5.53, 9.92], [1.96, 4.15, 9.92], [-9.77, 8.3, 11.88], [0.0, 1.38, 11.88], [0.0, 0.0, 13.83], [1.96, 4.15, 13.83], [1.96, 2.77, 15.79], [-0.0, 1.38, 15.79], [-0.0, 5.53, 17.74], [1.96, 4.15, 17.74], [1.96, 2.77, 19.7], [-0.0, 1.38, 19.7], [0.0, 0.0, 21.65], [1.96, 4.15, 21.65], [1.96, 2.77, 23.61], [-0.0, 1.38, 23.61], [-0.01, 0.01, 25.58], [1.95, 4.15, 25.57], [-9.79, 8.26, 27.52], [-0.01, 1.31, 27.63], [-0.02, 0.15, 29.79], [1.93, 4.58, 29.02], [1.96, 3.64, 6.75], [-7.81, 6.05, 6.78], [-1.95, 2.75, 8.0], [0.01, 1.4, 7.99], [0.01, 5.53, 9.92], [-1.95, 4.15, 9.92], [-1.95, 2.77, 11.88], [0.0, 6.91, 11.88], [-0.0, 5.53, 13.83], [-1.96, 4.15, 13.83], [-1.96, 2.77, 15.79], [-0.0, 6.91, 15.79], [-3.91, 5.53, 17.74], [-1.96, 4.15, 17.74], [-1.96, 2.77, 19.7], [-0.0, 6.91, 19.7], [-0.0, 5.53, 21.65], [-1.96, 4.15, 21.65], [-1.96, 2.77, 23.61], [-0.0, 6.91, 23.61], [-0.0, 5.54, 25.58], [-1.96, 4.15, 25.57], [-1.96, 2.73, 27.52], [-0.0, 6.85, 27.62], [-0.02, 5.72, 29.79], [-1.96, 4.57, 29.03], [-1.95, 3.64, 6.75], [0.01, 0.52, 6.78], [-7.23, 9.57, 43.65], [-5.85, 9.23, 43.65], [-7.29, 9.48, 40.1], [-10.15, 4.98, 40.1], [-7.27, 9.56, 36.61], [-5.88, 9.22, 36.6], [-7.32, 9.49, 33.13], [-10.17, 4.99, 33.15], [-5.52, 7.84, 43.65], [-4.13, 7.5, 43.65], [-5.58, 7.75, 40.1], [-4.53, 8.79, 40.1], [-5.56, 7.83, 36.6], [-4.17, 7.49, 36.61], [-5.6, 7.77, 33.14], [-4.55, 8.8, 33.14], [-10.41, 6.46, 43.65], [-9.02, 6.12, 43.65], [-10.47, 6.37, 40.1], [-9.42, 7.4, 40.1], [-10.45, 6.45, 36.6], [-9.06, 6.11, 36.6], [-10.49, 6.38, 33.14], [-9.43, 7.41, 33.14], [-8.7, 4.73, 43.65], [-7.31, 4.39, 43.65], [-8.76, 4.64, 40.1], [-7.71, 5.67, 40.1], [-8.73, 4.72, 36.6], [-7.34, 4.38, 36.6], [-8.78, 4.66, 33.14], [-7.73, 5.69, 33.15], [-3.08, 8.53, 43.65], [-5.6, 2.66, 43.65], [-3.14, 8.44, 40.1], [-5.99, 3.95, 40.1], [-3.11, 8.53, 36.61], [-1.73, 8.18, 36.6], [-3.16, 8.46, 33.14], [-6.01, 3.96, 33.15], [-1.37, 6.8, 43.65], [0.02, 6.46, 43.65], [-1.43, 6.72, 40.1], [-4.28, 2.22, 40.1], [-1.4, 6.79, 36.59], [-0.02, 6.45, 36.6], [-1.45, 6.73, 33.13], [-4.3, 2.24, 33.13], [0.34, 5.07, 43.65], [1.73, 4.73, 43.65], [0.28, 4.99, 40.1], [1.34, 6.02, 40.1], [0.31, 5.06, 36.6], [1.69, 4.72, 36.61], [0.27, 5.0, 33.14], [1.32, 6.04, 33.14], [2.05, 3.35, 43.65], [-8.29, 8.53, 43.65], [1.99, 3.26, 40.1], [-8.68, 9.82, 40.1], [2.01, 3.34, 36.61], [-8.33, 8.53, 36.61], [1.98, 3.27, 33.13], [3.02, 4.31, 33.13], [-7.97, 7.15, 43.65], [-6.58, 6.81, 43.65], [-8.03, 7.06, 40.1], [-6.97, 8.09, 40.1], [-8.0, 7.14, 36.6], [-6.62, 6.8, 36.61], [-8.04, 7.08, 33.14], [-6.99, 8.11, 33.14], [-6.26, 5.42, 43.65], [-4.87, 5.08, 43.65], [-6.32, 5.33, 40.1], [-5.26, 6.37, 40.1], [-6.29, 5.41, 36.61], [-4.9, 5.07, 36.6], [-6.34, 5.35, 33.15], [-5.28, 6.39, 33.15], [-4.55, 3.69, 43.65], [-3.16, 3.35, 43.65], [-4.61, 3.6, 40.1], [-3.55, 4.64, 40.1], [-4.58, 3.68, 36.61], [-3.19, 3.34, 36.61], [-4.62, 3.62, 33.15], [-3.57, 4.66, 33.14], [-2.83, 1.96, 43.65], [-1.45, 1.62, 43.65], [-2.9, 1.88, 40.1], [-1.84, 2.91, 40.1], [-2.87, 1.96, 36.6], [-1.48, 1.61, 36.6], [-2.91, 1.9, 33.13], [-1.86, 2.93, 33.14], [2.79, 5.77, 43.65], [-11.47, 5.42, 43.65], [2.73, 5.68, 40.1], [-0.13, 1.18, 40.1], [2.75, 5.75, 36.59], [-7.6, 10.95, 36.6], [2.71, 5.69, 33.13], [-0.14, 1.19, 33.13], [-3.81, 6.11, 43.65], [-2.42, 5.77, 43.65], [-3.87, 6.02, 40.1], [-2.82, 7.06, 40.1], [-3.85, 6.11, 36.6], [-2.46, 5.76, 36.6], [-3.89, 6.04, 33.15], [-2.84, 7.08, 33.14], [-2.1, 4.38, 43.65], [-0.71, 4.04, 43.65], [-2.16, 4.3, 40.1], [-1.11, 5.33, 40.1], [-2.14, 4.37, 36.61], [-0.75, 4.03, 36.6], [-2.18, 4.31, 33.14], [-1.12, 5.34, 33.14], [-0.39, 2.65, 43.65], [1.0, 2.31, 43.65], [-0.45, 2.57, 40.1], [0.6, 3.6, 40.1], [-0.43, 2.65, 36.6], [0.96, 2.3, 36.6], [-0.47, 2.58, 33.14], [0.59, 3.61, 33.13]], "relaxed_positions_A": [[-5.86, 8.28, 8.0], [-3.9, 6.93, 7.99], [-7.81, 5.53, 9.92], [-5.86, 9.68, 9.92], [-5.86, 8.3, 11.88], [-7.82, 6.91, 11.88], [-7.82, 5.53, 13.83], [-5.87, 9.68, 13.83], [-5.87, 8.3, 15.79], [-7.82, 6.91, 15.79], [3.91, 5.53, 17.74], [-5.87, 9.68, 17.74], [-5.87, 8.3, 19.7], [-7.82, 6.91, 19.7], [-7.82, 5.53, 21.65], [-5.87, 9.68, 21.65], [-5.87, 8.3, 23.61], [-7.82, 6.91, 23.61], [-7.82, 5.55, 25.59], [-5.87, 9.69, 25.57], [-5.86, 8.27, 27.54], [-7.82, 6.89, 27.58], [-7.81, 5.75, 29.76], [-5.86, 10.11, 29.02], [-5.86, 9.17, 6.75], [-3.9, 6.05, 6.78], [-1.95, 8.28, 8.0], [0.01, 6.93, 7.99], [-3.9, 5.53, 9.92], [-5.86, 4.15, 9.92], [-5.86, 2.77, 11.88], [-3.91, 6.91, 11.88], [-3.91, 5.53, 13.83], [-5.87, 4.15, 13.83], [-5.87, 2.77, 15.79], [-3.91, 6.91, 15.79], [-7.82, 5.53, 17.74], [-5.87, 4.15, 17.74], [-5.87, 2.77, 19.7], [-3.91, 6.91, 19.7], [-3.91, 5.53, 21.65], [-5.87, 4.15, 21.65], [-5.87, 2.77, 23.61], [-3.91, 6.91, 23.61], [-3.9, 5.56, 25.59], [-5.86, 4.16, 25.57], [-1.95, 8.27, 27.54], [-3.9, 6.89, 27.59], [-3.9, 5.75, 29.77], [-5.86, 4.57, 29.02], [-5.86, 3.64, 6.75], [0.01, 6.05, 6.78], [-9.77, 8.28, 8.0], [-7.81, 6.93, 7.99], [-11.72, 5.53, 9.92], [1.96, 4.15, 9.92], [-9.77, 8.3, 11.88], [0.0, 1.38, 11.88], [0.0, 0.0, 13.83], [1.96, 4.15, 13.83], [1.96, 2.77, 15.79], [0.0, 1.38, 15.79], [0.0, 5.53, 17.74], [1.96, 4.15, 17.74], [1.96, 2.77, 19.7], [0.0, 1.38, 19.7], [0.0, 0.0, 21.65], [1.96, 4.15, 21.65], [1.96, 2.77, 23.61], [0.0, 1.38, 23.61], [-0.0, 0.02, 25.59], [1.96, 4.16, 25.57], [-9.77, 8.27, 27.54], [0.0, 1.36, 27.59], [0.01, 0.22, 29.76], [1.96, 4.57, 29.02], [1.96, 3.64, 6.75], [-7.81, 6.05, 6.78], [-1.95, 2.75, 8.0], [0.01, 1.4, 7.99], [0.01, 5.53, 9.92], [-1.95, 4.15, 9.92], [-1.95, 2.77, 11.88], [0.0, 6.91, 11.88], [0.0, 5.53, 13.83], [-1.96, 4.15, 13.83], [-1.96, 2.77, 15.79], [0.0, 6.91, 15.79], [-3.91, 5.53, 17.74], [-1.96, 4.15, 17.74], [-1.96, 2.77, 19.7], [0.0, 6.91, 19.7], [0.0, 5.53, 21.65], [-1.96, 4.15, 21.65], [-1.96, 2.77, 23.61], [0.0, 6.91, 23.61], [0.0, 5.55, 25.59], [-1.95, 4.16, 25.57], [-1.95, 2.74, 27.54], [0.01, 6.88, 27.59], [0.01, 5.75, 29.77], [-1.95, 4.57, 29.03], [-1.95, 3.64, 6.75], [0.01, 0.52, 6.78], [-7.19, 9.54, 43.43], [-5.8, 9.2, 43.43], [-7.25, 9.45, 39.88], [-10.1, 4.96, 39.88], [-7.31, 9.6, 36.54], [-5.92, 9.25, 36.54], [-7.28, 9.48, 33.17], [-10.13, 4.99, 33.17], [-5.47, 7.81, 43.43], [-4.09, 7.47, 43.43], [-5.54, 7.73, 39.88], [-4.48, 8.76, 39.88], [-5.6, 7.87, 36.53], [-4.21, 7.53, 36.53], [-5.56, 7.76, 33.17], [-4.51, 8.79, 33.16], [-10.36, 6.43, 43.43], [-8.97, 6.09, 43.43], [-10.42, 6.34, 39.88], [-9.37, 7.38, 39.88], [-10.48, 6.48, 36.54], [-9.1, 6.14, 36.54], [-10.45, 6.37, 33.18], [-9.4, 7.41, 33.17], [-8.65, 4.7, 43.43], [-7.26, 4.36, 43.43], [-8.71, 4.61, 39.88], [-7.66, 5.65, 39.88], [-8.78, 4.75, 36.54], [-7.39, 4.42, 36.54], [-8.74, 4.65, 33.18], [-7.68, 5.68, 33.18], [-3.03, 8.5, 43.43], [-5.55, 2.63, 43.43], [-3.09, 8.42, 39.88], [-5.95, 3.92, 39.88], [-3.16, 8.56, 36.54], [-1.77, 8.22, 36.54], [-3.12, 8.45, 33.16], [-5.97, 3.95, 33.17], [-1.32, 6.78, 43.43], [0.07, 6.43, 43.43], [-1.38, 6.69, 39.88], [-4.24, 2.19, 39.88], [-1.45, 6.83, 36.54], [-0.06, 6.49, 36.54], [-1.41, 6.72, 33.17], [-4.27, 2.22, 33.17], [0.39, 5.05, 43.43], [1.78, 4.71, 43.43], [0.33, 4.96, 39.88], [1.39, 5.99, 39.88], [0.27, 5.1, 36.54], [1.66, 4.76, 36.54], [0.3, 4.99, 33.17], [1.36, 6.02, 33.17], [2.1, 3.32, 43.43], [-8.24, 8.51, 43.43], [2.04, 3.23, 39.88], [-8.63, 9.8, 39.88], [1.98, 3.37, 36.54], [-8.37, 8.57, 36.54], [2.01, 3.26, 33.17], [3.07, 4.3, 33.17], [-7.92, 7.12, 43.43], [-6.53, 6.78, 43.43], [-7.98, 7.03, 39.88], [-6.92, 8.07, 39.88], [-8.04, 7.18, 36.54], [-6.65, 6.84, 36.54], [-8.01, 7.07, 33.18], [-6.95, 8.1, 33.17], [-6.21, 5.39, 43.43], [-4.82, 5.05, 43.43], [-6.27, 5.31, 39.88], [-5.21, 6.34, 39.88], [-6.33, 5.45, 36.54], [-4.95, 5.11, 36.54], [-6.3, 5.34, 33.17], [-5.24, 6.37, 33.18], [-4.5, 3.66, 43.43], [-3.11, 3.32, 43.43], [-4.56, 3.58, 39.88], [-3.5, 4.61, 39.88], [-4.62, 3.72, 36.54], [-3.23, 3.38, 36.54], [-4.58, 3.61, 33.17], [-3.53, 4.64, 33.18], [-2.79, 1.94, 43.43], [-1.4, 1.59, 43.43], [-2.85, 1.85, 39.88], [-1.79, 2.88, 39.88], [-2.91, 1.99, 36.54], [-1.52, 1.65, 36.54], [-2.88, 1.88, 33.17], [-1.82, 2.91, 33.17], [2.84, 5.74, 43.43], [-11.42, 5.4, 43.43], [2.77, 5.65, 39.88], [-0.08, 1.15, 39.88], [2.71, 5.8, 36.54], [-7.63, 10.99, 36.54], [2.74, 5.68, 33.18], [-0.11, 1.18, 33.17], [-3.76, 6.08, 43.43], [-2.38, 5.74, 43.43], [-3.82, 6.0, 39.88], [-2.77, 7.03, 39.88], [-3.89, 6.14, 36.54], [-2.5, 5.8, 36.54], [-3.85, 6.03, 33.18], [-2.8, 7.06, 33.17], [-2.05, 4.36, 43.43], [-0.66, 4.01, 43.43], [-2.11, 4.27, 39.88], [-1.06, 5.3, 39.88], [-2.18, 4.41, 36.53], [-0.79, 4.07, 36.54], [-2.14, 4.3, 33.17], [-1.09, 5.33, 33.17], [-0.34, 2.63, 43.43], [1.05, 2.29, 43.43], [-0.4, 2.54, 39.88], [0.65, 3.57, 39.88], [-0.47, 2.68, 36.54], [0.92, 2.34, 36.54], [-0.44, 2.57, 33.17], [0.62, 3.6, 33.16]], "largest_force_eV_per_A": 0.163}, "notes_on_the_results": {"warnings": ["Alone, the slab of SiGe has states deep in its gap, as a face that isn't fully reconstructed does. Its bare levels, the dipole and the work may therefore be far from a real surface's, and so may the line-up where the crystals hardly bond.", "The Fermi level has reached r²SCAN's own valence band, whose carriers hold it back, so the barriers are less sure. The edges are read just behind the relaxed atoms.", "C has few states at its Fermi level, which its faces, strain or doping can therefore move, and it's calculated without spin–orbit coupling. On this k-mesh its slab shows a gap of 0.27 eV, within which that level is unsure, and the standard errors allow half of it."]}, "run_times": ["structure search with the learned potential PET-MAD and D3 (232 atoms): 774 s on 16 vCPUs (Intel Xeon).", "r²SCAN+rVV10 potentials and edges of a bulk crystal in our DFT code (2 atoms): 3 s on 16 vCPUs (AMD EPYC).", "HSE06 band edges of a bulk crystal in our DFT code (2 atoms): 4 s on 16 vCPUs (AMD EPYC).", "r²SCAN+rVV10 relaxation of a slab in our DFT code, 3 runs (104 to 232 atoms): 103 to 1,817 s each on 16 vCPUs (AMD EPYC).", "r²SCAN+rVV10 single point of a slab in our DFT code, 2 runs (104 to 232 atoms): 183 to 533 s each on 60 vCPUs (AMD EPYC).", "r²SCAN+rVV10 single point of a slab in our DFT code (128 atoms): 259 s on 16 vCPUs (Intel Xeon)."]}